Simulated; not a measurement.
{"formula": "Ca2As2O7", "space_group": "P-1", "property": "band gap", "method": {"name": "HSE06, without phonons or spin–orbit coupling, but for the values that name the coupling", "program": "dft", "known_error": "In our tests on crystals other than halides to which it gave 4 to 6 eV, HSE06 missed 14 measured band gaps by 0.4 eV on average, nearly always too narrow, and 28 edges of absorption by as much, either way."}, "notes": ["HSE06's band edges were sought on its k-mesh, at points where the ground state's bands lie at or near their edges, and where its own levels pointed to a narrower gap. So a place that symmetry doesn't fix is usually taken from those bands, and is only rough.", "Coordinates of k are in the reciprocal axes of the conventional cell."], "structure": {"cell": {"a": 6.636, "b": 6.97, "c": 6.996, "alpha": 85.73, "beta": 63.06, "gamma": 82.4}, "sites": [["Ca", "2i", 0.2352, 0.4444, 0.241], ["Ca", "2i", 0.2445, 0.8441, 0.8423], ["As", "2i", 0.2319, 0.9373, 0.3537], ["As", "2i", 0.2975, 0.3376, 0.7416], ["O", "2i", 0.05, 0.9134, 0.6272], ["O", "2i", 0.1475, 0.1819, 0.9319], ["O", "2i", 0.16, 0.4487, 0.6063], ["O", "2i", 0.2495, 0.7773, 0.1807], ["O", "2i", 0.3603, 0.5085, 0.8614], ["O", "2i", 0.3781, 0.1281, 0.2586], ["O", "2i", 0.4539, 0.7911, 0.4351]], "relaxed_in": "r²SCAN", "starting_structure": "a guess, made by putting other elements into another crystal's structure, and relaxing or resizing it with learned potentials"}, "values": {"band_gap_eV": 5.54, "gap_type": "indirect", "valence_top_at": "near k = (−0.11, 0.18, 0.39)", "conduction_bottom_at": "Γ", "least_direct_gap_eV": 5.66, "least_direct_gap_at": "Γ", "band_gap_with_spin_orbit_eV": 5.54}, "ground_state": {"method": "r²SCAN", "program": "dft", "energy_above_hull_meV_per_atom": 0, "band_gap_eV": 4.31, "magnetic_order": "none"}, "notes_on_the_results": {"notes": ["Spin–orbit coupling doesn't change the gap in r²SCAN on this structure, and so is taken not to change HSE06's."]}, "run_times": {"this_property": ["HSE06 single point with band energies (22 atoms, 3×3×3 k-mesh, bands at 8 k-points): 31 s on 16 vCPUs (AMD EPYC).", "r²SCAN+SOC single point with band energies (22 atoms, 36 k-points, with a search for the band edges over many further k-points): 27 s on 16 vCPUs (AMD EPYC).", "Together these used 15 vCPU-minutes.", "Of these, the runs added for a study of the band edges with spin–orbit coupling (methods run: r²SCAN+SOC) used 7.2 vCPU-minutes.", "A calculation may also rest on runs that weren't added for it."]}}